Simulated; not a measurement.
{"formula": "CsSeO3F", "space_group": "P2_1/c", "property": "band gap", "method": {"name": "HSE06, without phonons or spin–orbit coupling, but for the values that name the coupling", "program": "dft", "known_error": "In our tests on crystals other than halides to which it gave 4 to 6 eV, HSE06 missed 14 measured band gaps by 0.4 eV on average, nearly always too narrow, and 28 edges of absorption by as much, either way."}, "values": {"band_gap_eV": 5.81, "gap_type": "direct", "valence_top_at": "Γ", "conduction_bottom_at": "Γ", "least_direct_gap_eV": 5.81, "band_gap_with_spin_orbit_eV": 5.81}, "structure": {"cell": {"a": 8.311, "b": 8.055, "c": 8.336, "beta": 120.49}, "sites": [["Cs", "4e", 0.2393, 0.0999, 0.4912], ["Se", "4e", 0.2347, 0.5798, 0.5035], ["O", "4e", 0.0784, 0.7047, 0.4936], ["O", "4e", 0.173, 0.0277, 0.818], ["O", "4e", 0.3583, 0.0198, 0.1962], ["F", "4e", 0.4006, 0.7199, 0.506]], "relaxed_in": "r²SCAN", "starting_structure": "a guess, made by putting other elements into another crystal's structure, and relaxing or resizing it with learned potentials"}, "ground_state": {"method": "r²SCAN", "program": "dft", "energy_above_hull_meV_per_atom": 0, "band_gap_eV": 4.5, "magnetic_order": "none"}, "notes_on_the_results": {"notes": ["Spin–orbit coupling doesn't change the gap in r²SCAN on this structure, and so is taken not to change HSE06's."]}, "run_times": {"this_property": ["HSE06 single point with band energies (24 atoms, 20 k-points, bands at 6 k-points): 47 s on 16 vCPUs (Intel Xeon).", "r²SCAN+SOC single point with band energies (24 atoms, 3×3×3 k-mesh, with a search for the band edges over many further k-points): 26 s on 16 vCPUs (Intel Xeon).", "Together these used 19 vCPU-minutes.", "Of these, the runs added for a study of the band edges with spin–orbit coupling (methods run: r²SCAN+SOC) used 6.9 vCPU-minutes.", "A calculation may also rest on runs that weren't added for it."]}}